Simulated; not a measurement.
{"formula": "NaGaAs", "space_group": "C2/m", "property": "effective masses", "method": {"name": "r²SCAN without spin–orbit coupling or phonons, as the bare bands' conductivity masses, averaged over each edge's carriers at 300 K", "program": "The DFT code and BoltzTraP2 26.3.1", "known_error": "In our tests against HSE06 with spin–orbit coupling, r²SCAN's mean masses were 8% off for the electrons of 12 semiconductors and 13% off for the holes of nine, which were mostly too light."}, "notes": ["A carrier's mass is the harmonic mean over directions.", "The distance to the next band is the least at one k-point, among the states within 0.1 eV of the edge.", "Coordinates of k are in the reciprocal axes of the conventional cell."], "caution": "The crystal's structure or ground state is in some doubt; see the notes after the results.", "values": {"electron_mass_mₑ": 0.15, "electron_masses_by_direction_mₑ": {"along b": 0.11, "at 17° from a": 0.13, "at 17° from the normal to the ab plane": 0.25}, "electron_density_of_states_mass_mₑ": 0.23, "effective_density_of_conduction_states_at_300_K_per_cm3": 2.8e+18, "conduction_bottom_at": "near k = (0.55, 0, −0.14)", "distance_to_the_next_conduction_band_eV": 1.14, "hole_mass_mₑ": 0.54, "hole_masses_by_direction_mₑ": {"at 21° from c": 0.29, "along b": 0.69, "at 9° from [101]": 1.7}, "hole_density_of_states_mass_mₑ": 1.1, "effective_density_of_valence_states_at_300_K_per_cm3": 3.1e+19, "valence_top_at": "near k = (0.97, 0.08, 0)", "distance_to_the_next_valence_band_eV": 0.61}, "structure": {"cell": {"a": 9.753, "b": 4.002, "c": 7.22, "beta": 99.72}, "sites": [["Na", "4i", 0.1258, 0, 0.3418], ["Ga", "4i", 0.383, 0, 0.0494], ["As", "4i", 0.1771, 0, 0.7672]], "relaxed_in": "r²SCAN", "starting_structure": "a guess, made by putting other elements into another crystal's structure, and relaxing or resizing it with learned potentials"}, "ground_state": {"method": "r²SCAN", "program": "dft", "energy_above_hull_meV_per_atom": 0, "magnetic_order": "none"}, "notes_on_the_results": {"notes": ["The remaining notes are on the crystal's structure and ground state.", "In r²SCAN, a gap as narrow as this crystal's is often half the real one, or less."]}, "run_times": {"this_property": ["r²SCAN single point with band energies, 2 runs (6 atoms, 192 k-points): 9 s (bands at 2 k-points) and 11 s (bands at 113 k-points) on 4 vCPUs (AMD EPYC).", "r²SCAN single point with band energies, 4 runs (6 atoms, 192 k-points): from 5 s (bands at 281 k-points) to 13 s (bands at 320 k-points) on 16 vCPUs, summing to 32 s.", "BoltzTraP2, band interpolation and Boltzmann transport (6 atoms, 3 bands, 606 irreducible k-points): 8 s on 4 vCPUs (AMD EPYC).", "Together these used 10 vCPU-minutes."]}}